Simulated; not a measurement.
{"material": "P-3m1 ZrS₂(0001) on R-3m Bi₂GeTe₄(0001)", "family": "junctions of semiconductors and insulators", "design": {"substrate": "Bi2GeTe4", "film": "ZrS2", "fit": 1}, "method": "One abrupt interface between two stoichiometric slabs in vacuum, at 0 K, with the film strained to the substrate. Indices are on the axes of each space group's standard setting. Each crystal was relaxed beforehand in r²SCAN+rVV10 in VASP. The learned potential PET-MAD ranked its faces and endings, and with D3 chose the arrangement, and but for magnetic metals and some other magnets set the film's thinning and inner displacements and each slab's far face, which DFT holds as they are. r²SCAN+rVV10 in our DFT code (PAW, 480 eV, dipole correction) relaxed up to 6 Å on each side of the interface, and the same atoms of each slab alone, for up to three pairs of endings. The values are those of the pair with the highest work of separation less the cost of its two cuts, which is the potential's less what the bare slabs gain in DFT. Band edges are those of the unstrained bulk crystals in HSE06, plus any spin–orbit shift, lined up by the atoms' potentials in each slab's middle, and followed to the interface along any field there. The spin–orbit shifts of Bi₂GeTe₄ are HSE06's own, on that build. They're how far the whole zone's edges move, against the mean potential, when the coupling is turned on. The spin–orbit shifts of ZrS₂ are from r²SCAN in VASP.", "check_against_measurements": {"summary": "The valence offsets were compared with published measurements on 103 pairs, whatever face was measured, and the conduction offsets on 40, many of them derived from measured gaps. They were 0.91 and 0.93 eV off (root mean square). Half of the valence offsets were within 0.38 eV, but 19 missed by over 1 eV, and the worst by 3.9 eV. Sorted afterwards, those with a face that is said to be made neutral by a partly filled plane, or with a warning of a field, did no better than predicting no change, and those with a gap of over 6 eV were about 1.2 eV off. The work and the dipole are unchecked. About a fifth of the library was added after this comparison: most of its magnets, ordered alloys and semimetals, every crystal of over 24 atoms, and those with Pr, Nd or a noble gas.", "properties": {"valence offset": {"bar": "missed, with a mean error in a change of 0.92 eV, against a bar of 0.35 and 1.76 for predicting no change", "least_change_taken_as_resolved": "0.95 eV"}, "conduction offset": {"bar": "missed, with a mean error in a change of 0.70 eV, against a bar of 0.35 and 1.42 for predicting no change", "least_change_taken_as_resolved": "0.95 eV"}}}, "known_limit": "Our DFT code often warns that a k-mesh, which is shifted off Γ, lacks the crystal's symmetry. For 107 bulk crystals with that warning, the HSE06 gaps were within 0.1 eV of VASP's. Its effect on the slabs is untested.", "warnings": ["Nothing tests how far the two crystals would react in time, or whether this interface could be grown. Other faces, endings or oxygen contents can give very different values."], "caution": "Some of these results are doubtful; see the notes after them.", "substrate": {"formula": "Bi2GeTe4", "space_group": "R-3m", "lattice_lengths_A": [4.333, 4.333, 42.277], "face": "(0001)", "cells_in_the_ending": 1, "outer_planes_before_relaxing": "Te, Bi at 1.7 Å", "on_the_relaxed_bare_face": "each element's outermost atom lies at a depth of 0.0 Å for Te, 1.7 Å for Bi and 5.5 Å for Ge", "hse06_gap_eV": 0.11, "r2scan_rvv10_gap_without_spin_orbit_coupling_eV": 0.88, "spin_orbit_coupling_included": true, "bare_ionisation_energy_eV": 5.12, "bare_electron_affinity_eV": 5.01}, "film": {"formula": "ZrS2", "space_group": "P-3m1", "lattice_lengths_A": [3.678, 3.678, 5.856], "face": "(0001)", "cells_in_the_ending": 1, "outer_planes_before_relaxing": "S, Zr at 1.4 Å, S at 2.9 Å", "on_the_relaxed_bare_face": "each element's outermost atom lies at a depth of 0.0 Å for S and 1.4 Å for Zr", "note": "The lattice lengths are the unstrained crystal's, and the bare levels the strained film's.", "hse06_gap_eV": 1.67, "r2scan_rvv10_gap_without_spin_orbit_coupling_eV": 1.17, "spin_orbit_coupling_included": true, "bare_ionisation_energy_eV": 6.92, "bare_electron_affinity_eV": 5.25}, "fit": "4 cells of ZrS₂(0001) on 3 of Bi₂GeTe₄(0001), with [2-1-10] along [10-10], in 48.8 Å² and 90 atoms; the film is strained by +2.0% and +2.0% in the plane and −1.1% along its normal", "values": {"valence_offset_eV": -1.54, "conduction_offset_eV": 0.02, "work_of_separation_J_per_m2": 0.24, "shortest_distance_across_A": 3.53, "interface_dipole_eV": 0.27, "alignment": "between types I and II, as the two conduction edges are nearly level"}, "standard_errors": {"valence_offset_eV": 0.2, "conduction_offset_eV": 0.2, "interface_dipole_eV": 0.2}, "definitions": {"valence_offset_eV": "The film's valence edge less the substrate's.", "conduction_offset_eV": "The film's conduction edge less the substrate's.", "work_of_separation_J_per_m2": "The energy to part the interface into two relaxed slabs, with the film still strained.", "shortest_distance_across_A": "The shortest distance between an atom of the substrate and one of the film.", "interface_dipole_eV": "How far joining raises the film's levels against the substrate's, from where a common vacuum level puts them.", "standard_errors": "Rough allowances for tied endings, a field in a slab, charge in r²SCAN's bands or a semimetal's gap on the k-mesh. They aren't statistical, and leave out the method's own error."}, "search": ["the learned potential PET-MAD, with D3's dispersion, relaxed 32 placings, and has a work of separation of 0.30 J/m² for this one", "Bi₂GeTe₄ ends, before relaxing and in one cell of its face, in Te, Bi at 1.7 Å", "ZrS₂ ends, before relaxing and in one cell of its face, in S, Zr at 1.4 Å, S at 2.9 Å"], "other_endings": [], "bonding": "shortest distance across 3.53 Å (S–Te, the film's atom first); contacts within 1.17 times their covalent radii and 0.7 Å of both atoms' shortest: none", "structure": {"cell_A": [[0.0, 7.504, 0.0], [-6.499, -3.752, 0.0], [0.0, 0.0, 64.0]], "symbols": "Te Bi Te Ge Te Bi Te Te Bi Te Ge Te Bi Te Te Bi Te Ge Te Bi Te Te Bi Te Ge Te Bi Te Te Bi Te Ge Te Bi Te Te Bi Te Ge Te Bi Te S Zr S S Zr S S Zr S S Zr S S Zr S S Zr S S Zr S S Zr S S Zr S S Zr S S Zr S S Zr S S Zr S S Zr S S Zr S S Zr S", "substrate_atoms": 42, "positions_from_the_learned_potential_A": [[-2.16, 1.25, 7.76], [-6.49, 3.75, 9.51], [-4.33, 2.5, 11.62], [-2.17, 1.25, 13.25], [-6.5, 3.75, 14.9], [-4.33, 2.5, 16.99], [-2.17, 1.25, 18.74], [-2.17, 3.75, 21.86], [-4.33, 2.5, 23.6], [-2.17, 1.25, 25.7], [-4.33, -0.0, 27.34], [-4.34, 2.5, 28.97], [-2.17, 1.24, 31.09], [-4.34, -0.01, 32.82], [-4.33, 5.0, 7.76], [-2.16, 3.75, 9.51], [-6.5, -1.25, 11.62], [-4.33, 5.0, 13.25], [-2.17, 3.75, 14.9], [-6.5, -1.25, 16.99], [-4.33, 5.0, 18.74], [-4.33, -0.0, 21.86], [-6.5, -1.25, 23.6], [-4.33, 5.0, 25.7], [0.0, 0.0, 27.34], [-0.0, 2.5, 28.97], [-4.33, 5.0, 31.09], [-6.49, -3.73, 32.82], [-6.5, 1.25, 7.76], [-4.33, 0.0, 9.51], [-2.16, -1.25, 11.62], [-6.5, 1.25, 13.25], [-4.33, -0.0, 14.9], [-2.17, 6.25, 16.99], [-6.5, 1.25, 18.74], [-0.0, 7.5, 21.86], [-2.17, 6.25, 23.6], [-6.5, 1.25, 25.7], [-2.17, 3.75, 27.34], [-2.17, -1.25, 28.96], [-0.0, 5.0, 31.1], [-2.16, 3.74, 32.83], [-5.45, 0.83, 56.24], [-1.13, 4.58, 54.83], [-0.04, 6.46, 53.43], [-5.45, 0.83, 50.5], [-1.12, 4.58, 49.09], [-0.04, 6.45, 47.68], [-5.45, 0.83, 44.7], [-1.12, 4.58, 43.29], [-0.04, 6.45, 41.88], [-5.45, 0.82, 38.94], [-1.11, 4.58, 37.55], [-0.03, 6.44, 36.14], [-5.45, -2.92, 56.24], [-1.13, 0.83, 54.83], [-0.04, 2.71, 53.43], [-5.45, -2.93, 50.5], [-1.12, 0.83, 49.09], [-0.04, 2.7, 47.68], [-5.45, -2.93, 44.7], [-1.12, 0.83, 43.29], [-0.04, 2.7, 41.88], [-5.45, -2.92, 38.94], [-1.11, 0.82, 37.55], [-0.04, 2.7, 36.11], [-2.21, 2.71, 56.24], [-4.37, 2.7, 54.83], [-3.29, 4.59, 53.43], [-2.21, 2.7, 50.5], [-4.37, 2.7, 49.09], [-3.29, 4.58, 47.68], [-2.21, 2.7, 44.7], [-4.37, 2.7, 43.29], [-3.29, 4.58, 41.88], [-2.2, 2.71, 38.95], [-4.36, 2.7, 37.57], [-3.3, 4.58, 36.13], [-2.21, -1.04, 56.24], [-4.37, -1.05, 54.83], [-3.29, 0.83, 53.43], [-2.21, -1.05, 50.5], [-4.37, -1.05, 49.09], [-3.29, 0.83, 47.68], [-2.21, -1.05, 44.7], [-4.37, -1.05, 43.29], [-3.29, 0.83, 41.88], [-2.21, -1.05, 38.94], [-4.37, -1.05, 37.54], [-3.28, 0.84, 36.14]], "relaxed_positions_A": [[-2.16, 1.25, 7.76], [-6.49, 3.75, 9.51], [-4.33, 2.5, 11.62], [-2.17, 1.25, 13.25], [-6.5, 3.75, 14.9], [-4.33, 2.5, 16.99], [-2.17, 1.25, 18.74], [-2.17, 3.75, 21.86], [-4.33, 2.5, 23.6], [-2.17, 1.25, 25.7], [-4.33, 0.0, 27.34], [-4.34, 2.5, 28.98], [-2.17, 1.25, 31.08], [-4.34, -0.01, 32.81], [-4.33, 5.0, 7.76], [-2.16, 3.75, 9.51], [-6.5, -1.25, 11.62], [-4.33, 5.0, 13.25], [-2.17, 3.75, 14.9], [-6.5, -1.25, 16.99], [-4.33, 5.0, 18.74], [-4.33, 0.0, 21.86], [-6.5, -1.25, 23.6], [-4.33, 5.0, 25.7], [0.0, 0.0, 27.34], [-0.0, 2.5, 28.99], [-4.33, 5.0, 31.08], [-6.5, -3.73, 32.8], [-6.5, 1.25, 7.76], [-4.33, 0.0, 9.51], [-2.16, -1.25, 11.62], [-6.5, 1.25, 13.25], [-4.33, 0.0, 14.9], [-2.17, 6.25, 16.99], [-6.5, 1.25, 18.74], [0.0, 7.5, 21.86], [-2.17, 6.25, 23.6], [-6.5, 1.25, 25.7], [-2.17, 3.75, 27.34], [-2.16, -1.25, 28.98], [-0.0, 5.0, 31.08], [-2.16, 3.74, 32.81], [-5.45, 0.84, 56.3], [-1.12, 4.58, 54.89], [-0.04, 6.46, 53.49], [-5.45, 0.83, 50.56], [-1.12, 4.58, 49.15], [-0.04, 6.46, 47.74], [-5.45, 0.83, 44.76], [-1.12, 4.58, 43.35], [-0.04, 6.46, 41.95], [-5.45, 0.82, 38.97], [-1.12, 4.58, 37.56], [-0.03, 6.45, 36.17], [-5.45, -2.92, 56.3], [-1.12, 0.83, 54.89], [-0.04, 2.71, 53.49], [-5.45, -2.92, 50.56], [-1.12, 0.83, 49.15], [-0.04, 2.7, 47.74], [-5.45, -2.92, 44.76], [-1.12, 0.83, 43.35], [-0.04, 2.7, 41.95], [-5.45, -2.91, 38.97], [-1.12, 0.83, 37.56], [-0.04, 2.7, 36.14], [-2.2, 2.71, 56.3], [-4.37, 2.7, 54.89], [-3.29, 4.59, 53.49], [-2.2, 2.7, 50.56], [-4.37, 2.71, 49.15], [-3.28, 4.58, 47.74], [-2.2, 2.7, 44.76], [-4.37, 2.71, 43.35], [-3.28, 4.58, 41.95], [-2.2, 2.71, 38.97], [-4.37, 2.71, 37.58], [-3.3, 4.58, 36.16], [-2.2, -1.04, 56.3], [-4.37, -1.05, 54.89], [-3.29, 0.83, 53.49], [-2.2, -1.05, 50.56], [-4.37, -1.05, 49.15], [-3.28, 0.83, 47.74], [-2.2, -1.05, 44.76], [-4.37, -1.05, 43.35], [-3.28, 0.83, 41.95], [-2.21, -1.05, 38.96], [-4.37, -1.05, 37.56], [-3.28, 0.84, 36.16]], "largest_force_eV_per_A": 0.01}, "notes_on_the_results": {"warnings": ["Spin–orbit coupling may close or invert Bi₂GeTe₄'s gap, so its edges may be out by a few tenths of an eV.", "In r²SCAN's narrower gaps the two crystals' bands overlap, so charge that passes between them may make the offsets too small.", "The comparison with measurements had no search of the whole zone, and took every spin–orbit shift from r²SCAN, so it doesn't test how the edges of Bi₂GeTe₄ are found here."]}, "run_times": ["structure search with the learned potential PET-MAD and D3 (90 atoms): 78 s on 16 vCPUs (AMD EPYC).", "r²SCAN+rVV10 potentials and edges of a bulk crystal in our DFT code, 2 runs (3 to 7 atoms): 7 to 11 s each on 16 vCPUs (AMD EPYC, Intel Xeon).", "HSE06 band edges of a bulk crystal in our DFT code, 2 runs (3 to 7 atoms): 8 to 14 s each on 16 vCPUs (AMD EPYC).", "r²SCAN+rVV10 relaxation of a slab in our DFT code, 3 runs (42 to 90 atoms): 49 to 392 s each on 16 vCPUs (AMD EPYC, Intel Xeon).", "r²SCAN+rVV10 single point of a slab in our DFT code, 3 runs (42 to 90 atoms): 29 to 454 s each on 16 vCPUs (AMD EPYC, Intel Xeon).", "HSE06 band edges of Bi₂GeTe₄, at listed points and over the zone, in our DFT code (7 atoms): 21 s on 16 vCPUs (Intel Xeon).", "HSE06 band edges of Bi₂GeTe₄ over the zone, without and with spin–orbit coupling, each started from r²SCAN, in our DFT code (7 atoms): 93 s on 16 vCPUs (Intel Xeon).", "HSE06 band edges of ZrS₂, at listed points and over the zone, in our DFT code (3 atoms): 10 s on 16 vCPUs (AMD EPYC)."]}